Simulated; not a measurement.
{"property": "how strain changes a point defect's energies", "host": "zinc-blende BN", "formula": "BN", "defect": "Zn on a site of B", "symbol": "Zn_B", "method": "Plane-wave PAW DFT, in a supercell of 256 sites with one k-point away from Γ, Gaussian smearing of 0.01 eV and no symmetry, at 0 K and without vibrations, dispersion or spin–orbit coupling. Each charge starts from its own lowest site, structure and spin, which a search of many sites, rebonded shapes and random moves had found in r²SCAN and HSE06, without strain. HSE06 relaxed the atoms to 0.005 eV/Å without strain, and to 0.01 at each strain of the series. DD-r²SCAN and r²SCAN each moved the atoms again, without strain. Each method has its own lattice and elastic constants, and its cutoff's middle is 510 eV in HSE06, 570 eV in DD-r²SCAN and 570 eV in r²SCAN. DD-r²SCAN is a dielectric-dependent global hybrid on r²SCAN, whose 22.4% of exact exchange is the inverse of r²SCAN's optical permittivity. G₀W₀ gives only the slope of the host's gap, on r²SCAN's orbitals and lattice and among 6×6×6 k-points. Each relaxed cell was searched for lower electronic states, with an open shell's net spin held. A strained one starts from the unstrained structure and magnetic order, so another form may come lower under strain. Dipoles come from the stress less the perfect supercell's, averaged over the defect's own symmetry. Charged formation energies have Kumagai and Oba's correction, with r²SCAN's static permittivity and its slope in the strain. Their dipoles take the band edge's own slope, in place of the program's estimated offset.", "known_error": "Against measurements, and as a share of their mean size, HSE06 missed the volumes of 12 dopants in Si, Ge, GaAs and diamond by 20% on average, the pressure shifts of 16 levels in Si, Ge, GaAs and InP by 19%, and the traceless dipoles of 6 defects in Si and diamond by 26%, with every clear sign right. Most of those levels' shifts are largely the band's own. No other host was checked, and so no oxide or nitride.", "definitions": "Strain and stress are positive in tension. The conventional cell's a lies along x and its b in the plane of x and y, and tensors are listed as xx, yy, zz, yz, xz and xy. The elastic dipole is minus the formation energy's slope in the strain, with the atoms' chemical potentials fixed. The relaxation volume is that energy's slope in the pressure, where 1 Å³ is 6.24 meV/GPa. It's the crystal's change of volume at a fixed number of sites. An atom's listed neighbours are only its nearest, and may leave out bonds that are over about a tenth longer. A charged defect's values depend on where its electrons go, and have the Fermi level tied to the valence band's top unless they name the conduction band. Where a strain splits either edge, dipoles and slopes take its mean, while the series takes the highest valence state and the lowest conduction one. Under biaxial strain the crystal is a film on the named plane with a free face, and under uniaxial stress a bar along the named direction with free sides, both by linear elasticity. Planes or directions that are alike in HSE06 are listed apart where another method tells them apart. They may be alike only by chance. Otherwise that method's state has less symmetry, or a slight distortion was averaged away in HSE06, and then which of them is singled out is arbitrary. Slopes are for the printed orientation under each equivalent plane or direction. The series takes at each sign the one that lowers the energy most, as if the defect could turn. Each charge is oriented and turned by itself, so the difference of two charges' printed slopes needn't be a level's.", "notes": ["In r²SCAN the dipole of the charge +1 has other axes than in HSE06, so that state has turned or taken another distortion.", "At a biaxial strain of +1% in HSE06, the charge +1 may have changed its form, as its energy is 19 meV lower than the stresses account for.", "In r²SCAN the dipole of the charge 0 has other axes than in HSE06, so that state has turned or taken another distortion."], "host_crystal": {"space_group": "F-43m", "a_b_c_Å": {"HSE06": [3.596, 3.596, 3.596], "DD-r²SCAN": [3.592, 3.592, 3.592], "r²SCAN": [3.61, 3.61, 3.61]}, "volume_per_atom_Å3": {"HSE06": 5.81, "DD-r²SCAN": 5.79, "r²SCAN": 5.88}, "bulk_modulus_GPa": {"HSE06": 404, "DD-r²SCAN": 411, "r²SCAN": 390}, "elastic_constants_in_HSE06_GPa": {"C11": 841, "C12": 186, "C44": 482}, "band_gap_eV": {"HSE06": 5.8, "DD-r²SCAN": 6.7, "r²SCAN": 5.0}, "gap_under_pressure_meV_per_GPa": {"HSE06": 3.3, "DD-r²SCAN": 3.8, "r²SCAN": 3.3, "G₀W₀": 5.0}, "dipole_to_add_per_unit_charge_for_the_conduction_band_in_HSE06_eV": [1.3, 1.3, 1.3, 0.0, 0.0, 0.0]}, "states": [{"charge": 1, "net_spin_μB": 2, "structure_in_HSE06": {"point_group_within_0.04_Å": "3m", "in_words": "One Zn has 4 N at 1.78 to 1.83 Å, and lies on a site of B, which in the perfect crystal has 4 neighbours at a mean 1.56 Å. The largest moments, in μB, are 0.29 on N, 0.29 on N, 0.28 on N and 0.20 on Zn.", "nearest_atoms_Å": ["Zn 0.00 0.00 0.00", "N -1.03 -1.02 -1.03", "N 1.08 1.08 -1.01", "N 1.08 -1.01 1.08", "N -1.01 1.08 1.08"]}, "Bader_charges_and_volumes_in_HSE06": "Zn +1.20 e and 7.5 Å³; the perfect host's B +2.24 e and 1.5 Å³; the perfect host's N -2.24 e and 10.1 Å³", "elastic_dipole_eV": {"HSE06": [24.0, 24.0, 24.0, 2.8, 2.8, 2.8], "DD-r²SCAN": [24.2, 24.2, 24.2, 3.0, 3.0, 3.0], "r²SCAN": [24.5, 20.5, 24.5, 0.0, 3.5, 0.0]}, "relaxation_volume_Å3": {"HSE06": 9.5, "DD-r²SCAN": 9.5, "r²SCAN": 9.5}, "relaxation_volume_with_the_Fermi_level_at_the_conduction_band_Å3": {"HSE06": 10.0, "DD-r²SCAN": 10.1, "r²SCAN": 10.1}, "slopes_of_the_formation_energy": {"meV_per_%_of_biaxial_strain": {"(0 0 1), (1 0 0)": {"HSE06": -374, "DD-r²SCAN": -380, "r²SCAN": -347}, "(0 1 0)": {"HSE06": -374, "DD-r²SCAN": -380, "r²SCAN": -404}}, "meV_per_%_of_strain_under_uniaxial_stress": {"[1 1 0], [0 1 1]": {"HSE06": -217, "DD-r²SCAN": -222, "r²SCAN": -174}, "[1 -1 0], [1 0 -1], [0 1 -1]": {"HSE06": -161, "DD-r²SCAN": -162, "r²SCAN": -172}, "[1 0 1]": {"HSE06": -217, "DD-r²SCAN": -222, "r²SCAN": -238}}}}, {"charge": 0, "net_spin_μB": 1, "structure_in_HSE06": {"point_group_within_0.04_Å": "3m", "in_words": "One Zn has 4 N at 1.80 to 1.86 Å, and lies on a site of B, which in the perfect crystal has 4 neighbours at a mean 1.56 Å. The largest moments, in μB, are 0.36 on N and 0.12 on Zn.", "nearest_atoms_Å": ["Zn 0.00 0.00 0.00", "N -1.08 -1.01 -1.01", "N 1.01 1.08 -1.01", "N 1.01 -1.01 1.08", "N -1.07 1.07 1.07"]}, "Bader_charges_and_volumes_in_HSE06": "Zn +1.18 e and 7.5 Å³", "elastic_dipole_eV": {"HSE06": [24.1, 24.1, 24.1, -2.8, 2.8, 2.8], "DD-r²SCAN": [24.4, 24.4, 24.4, -2.9, 2.9, 2.9], "r²SCAN": [17.9, 25.8, 25.8, 0.0, 0.0, 0.0]}, "relaxation_volume_Å3": {"HSE06": 9.5, "DD-r²SCAN": 9.5, "r²SCAN": 9.5}, "slopes_of_the_formation_energy": {"meV_per_%_of_biaxial_strain": {"(0 0 1), (0 1 0)": {"HSE06": -376, "DD-r²SCAN": -382, "r²SCAN": -328}, "(1 0 0)": {"HSE06": -376, "DD-r²SCAN": -382, "r²SCAN": -440}}, "meV_per_%_of_strain_under_uniaxial_stress": {"[1 1 0], [1 0 1]": {"HSE06": -217, "DD-r²SCAN": -222, "r²SCAN": -165}, "[1 -1 0], [1 0 -1]": {"HSE06": -162, "DD-r²SCAN": -164, "r²SCAN": -165}, "[0 1 1]": {"HSE06": -162, "DD-r²SCAN": -164, "r²SCAN": -221}, "[0 1 -1]": {"HSE06": -217, "DD-r²SCAN": -222, "r²SCAN": -221}}}}, {"charge": -1, "net_spin_μB": 0, "structure_in_HSE06": {"point_group_within_0.04_Å": "-43m", "in_words": "One Zn has 4 N at 1.81 Å, and lies on a site of B, which in the perfect crystal has 4 neighbours at a mean 1.56 Å.", "nearest_atoms_Å": ["Zn 0.00 0.00 0.00", "N -1.05 -1.05 -1.05", "N 1.05 1.05 -1.05", "N 1.05 -1.05 1.05", "N -1.05 1.05 1.05"]}, "Bader_charges_and_volumes_in_HSE06": "Zn +1.14 e and 7.5 Å³", "elastic_dipole_eV": {"HSE06": [25.1, 25.1, 25.1, 0.0, 0.0, 0.0], "DD-r²SCAN": [25.4, 25.4, 25.4, 0.0, 0.0, 0.0], "r²SCAN": [24.3, 24.3, 24.3, 0.0, 0.0, 0.0]}, "relaxation_volume_Å3": {"HSE06": 9.9, "DD-r²SCAN": 9.9, "r²SCAN": 10.0}, "relaxation_volume_with_the_Fermi_level_at_the_conduction_band_Å3": {"HSE06": 9.4, "DD-r²SCAN": 9.3, "r²SCAN": 9.4}, "slopes_of_the_formation_energy": {"meV_per_%_of_biaxial_strain": {"(0 0 1), (0 1 0), (1 0 0)": {"HSE06": -391, "DD-r²SCAN": -398, "r²SCAN": -383}}, "meV_per_%_of_strain_under_uniaxial_stress": {"[1 1 0], [1 -1 0], [1 0 -1], [0 1 1], [0 1 -1], [1 0 1]": {"HSE06": -197, "DD-r²SCAN": -201, "r²SCAN": -192}}}}], "levels": [{"transition": "(+1/0)", "notes": ["In r²SCAN it lies outside the gap."], "above_the_valence_band_eV": {"HSE06": 0.08, "DD-r²SCAN": 0.38, "r²SCAN": -0.14}, "growth_of_its_distance_from_the_valence_band_meV_per_GPa": {"HSE06": 0, "DD-r²SCAN": 0, "r²SCAN": 0}, "growth_of_its_distance_from_the_conduction_band_meV_per_GPa": {"HSE06": 3, "DD-r²SCAN": 3, "r²SCAN": 3}}, {"transition": "(0/-1)", "above_the_valence_band_eV": {"HSE06": 0.84, "DD-r²SCAN": 1.18, "r²SCAN": 0.57}, "growth_of_its_distance_from_the_valence_band_meV_per_GPa": {"HSE06": 2, "DD-r²SCAN": 2, "r²SCAN": 3}, "growth_of_its_distance_from_the_conduction_band_meV_per_GPa": {"HSE06": 1, "DD-r²SCAN": 1, "r²SCAN": 1}}], "agreement_of_the_methods": "Each of the defect's volumes and slopes has 3 methods. Of the 18 that aren't close to zero, they agree on every sign, and their range is a median 5% of the largest size.", "series_in_HSE06": {"hydrostatic_pressure": {"volume_change_%": [-1.5, 0.0, 1.5], "pressure_GPa": [6.24, 0.0, -5.89], "band_gap_eV": [5.824, 5.805, 5.784], "charge_+1": {"change_in_formation_energy_meV": [364, 0, -355], "the_same_at_the_conduction_band_meV": [383, 0, -376], "mean_distance_from_Zn_to_its_4_nearest_N_Å": [1.809, 1.818, 1.827]}, "charge_0": {"change_in_formation_energy_meV": [366, 0, -357], "mean_distance_from_Zn_to_its_4_nearest_N_Å": [1.805, 1.814, 1.823]}, "charge_-1": {"change_in_formation_energy_meV": [381, 0, -372], "mean_distance_from_Zn_to_its_4_nearest_N_Å": [1.805, 1.813, 1.822]}, "(+1/0)_above_the_valence_band_eV": [0.078, 0.077, 0.075], "(0/-1)_above_the_valence_band_eV": [0.851, 0.836, 0.821]}, "biaxial_strain_on_(0 0 1)_unless_another_is_named": {"strain_%": [-2.0, -1.0, 0.0, 1.0, 2.0], "stress_GPa": [-20.32, -9.8, 0.0, 9.12, 17.6], "volume_change_per_unit_strain": 1.56, "band_gap_eV": [5.566, 5.687, 5.805, 5.522, 5.257], "rise_of_the_valence_top_beyond_its_mean_slope_meV": [110, 52, 0, 95, 186], "what_spin–orbit_coupling_would_add_to_that_rise_meV": [-1, -1, 0, -8, -7], "charge_+1": {"change_in_formation_energy_meV": [711, 382, 0, -318, -648], "the_same_at_the_conduction_band_meV": [472, 265, 0, -601, -1196], "mean_distance_from_Zn_to_its_4_nearest_N_Å": [1.796, 1.807, 1.818, 1.827, 1.837]}, "charge_0": {"change_in_formation_energy_meV": [683, 356, 0, -393, -824], "mean_distance_from_Zn_to_its_4_nearest_N_Å": [1.794, 1.803, 1.814, 1.822, 1.827]}, "charge_-1": {"change_in_formation_energy_meV": [678, 341, 0, -485, -962], "mean_distance_from_Zn_to_its_4_nearest_N_Å": [1.796, 1.805, 1.813, 1.822, 1.831]}, "(+1/0)_above_the_valence_band_eV": [0.049, 0.05, 0.077, 0.002, -0.099], "notes": ["At +2%, (+1/0) lies in the valence band, so the charge +1 isn't stable in the gap there, though the supercell holds it."], "(0/-1)_above_the_valence_band_eV": [0.831, 0.821, 0.836, 0.744, 0.697]}, "uniaxial_stress_along_[1 1 0]_unless_another_is_named": {"strain_%": [-1.0, 0.0, 1.0], "stress_GPa": [-9.84, 0.0, 9.25], "volume_change_per_unit_strain": 0.79, "band_gap_eV": [5.718, 5.805, 5.655], "rise_of_the_valence_top_beyond_its_mean_slope_meV": [53, 0, 47], "what_spin–orbit_coupling_would_add_to_that_rise_meV": [-7, 0, -7], "charge_+1": {"direction": ["[1 -1 0]", null, "[1 1 0]"], "change_in_formation_energy_meV": [208, 0, -198], "the_same_at_the_conduction_band_meV": [121, 0, -348], "mean_distance_from_Zn_to_its_4_nearest_N_Å": [1.813, 1.818, 1.823]}, "charge_0": {"direction": ["[1 -1 0]", null, "[1 1 0]"], "change_in_formation_energy_meV": [145, 0, -217], "mean_distance_from_Zn_to_its_4_nearest_N_Å": [1.808, 1.814, 1.819]}, "charge_-1": {"change_in_formation_energy_meV": [143, 0, -245], "mean_distance_from_Zn_to_its_4_nearest_N_Å": [1.809, 1.813, 1.818]}, "(+1/0)_above_the_valence_band_eV": [0.014, 0.077, 0.058], "(0/-1)_above_the_valence_band_eV": [0.834, 0.836, 0.808]}}, "run_times": ["HSE06 relaxation and search for lower states of the perfect supercell, in the DFT code (256 atoms): 29 s on one H200.", "HSE06 relaxation and search for lower states, in the DFT code, 4 runs (256 atoms): 34 to 46 s each on one H100.", "HSE06 relaxations and searches for lower states under strain of the perfect supercell, in the DFT code (256 atoms): 44 s on one H100.", "HSE06 relaxations and searches for lower states under strain of the perfect supercell, in the DFT code, 3 runs (256 atoms): 42 to 103 s each on one H200.", "HSE06 relaxations and searches for lower states under strain, in the DFT code, 3 runs (256 atoms): 152 to 284 s each on one H100.", "DD-r²SCAN relaxation and search for lower states of the perfect supercell, in the DFT code (256 atoms): 29 s on one H200.", "DD-r²SCAN relaxation and search for lower states, in the DFT code, 3 runs (256 atoms): 36 to 58 s each on one H100.", "r²SCAN relaxation and search for lower states of the perfect supercell, in the DFT code (256 atoms): 100 s on 8 vCPUs (AMD EPYC).", "r²SCAN relaxation and search for lower states, in the DFT code, 3 runs (256 atoms): 843 to 3,081 s each on 8 vCPUs (Intel Xeon)."]}